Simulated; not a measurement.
{"formula": "HfNb3B4", "space_group": "Pmm2", "property": "Bader charges", "method": {"name": "r²SCAN, with Bader's analysis of the density", "program": "our DFT code", "known_error": "In our tests on over 100 crystals, our DFT code's and VASP's mean charges of an element differed by 0.01 e in the median, and by about 0.3 e at most, in perchlorates, where our DFT code's match a calculation with all the electrons."}, "notes": ["Sites are numbered by element in the order of the structure's list, and are given only where an element's atoms differ by 0.05 e or more.", "A Bader charge is not an oxidation state: in a salt it's usually smaller, and in an alloy it also counts how the atoms share the space.", "Our own script averages the atoms' charges, and gives any maximum of the density on a bond between two like atoms of a non-metal or metalloid to those atoms.", "Electrons between the atoms, as in an electride, count as an atom's unless the density has a maximum there.", "The values leave out spin–orbit coupling."], "structure": {"cell": {"a": 3.176, "b": 3.329, "c": 8.894}, "sites": [["Hf", "1a", 0, 0, 0], ["Nb", "1b", 0, 0.5, 0.5015], ["Nb", "1c", 0.5, 0, 0.2952], ["Nb", "1d", 0.5, 0.5, 0.786], ["B", "1a", 0, 0, 0.7017], ["B", "1b", 0, 0.5, 0.2094], ["B", "1c", 0.5, 0, 0.5876], ["B", "1d", 0.5, 0.5, 0.0986]], "relaxed_in": "r²SCAN", "starting_structure": "a guess, made by putting other elements into another crystal's structure, and relaxing or resizing it with learned potentials"}, "values": {"mean_charges_e": {"Hf": 1.48, "Nb": 1.01, "B": -1.13}, "charges_of_unlike_sites_e": {"Nb1": 1.09, "Nb2": 1.09, "Nb3": 0.85, "B1": -1.11, "B2": -1.1, "B3": -1.08, "B4": -1.22}, "mean_basin_volumes_Å3": {"Hf": 12.6, "Nb": 13.5, "B": 10.2}}, "ground_state": {"method": "r²SCAN", "program": "our DFT code", "energy_above_hull_meV_per_atom": 5, "magnetic_order": "none"}, "run_times": {"this_property": ["Our DFT code, r²SCAN single point with Bader charges (8 atoms, 880 k-points): 37 s on 4 vCPUs (AMD EPYC)."]}}